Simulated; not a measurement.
{"formula": "Bi4CoS7", "space_group": "C2/m", "property": "altermagnetism and spin splitting", "method": {"name": "r²SCAN", "program": "dft", "known_error": "Its classing of a given order agreed with a second analysis for all 137 antiferromagnets in our tests, so it is as sure as the calculated order and structure."}, "notes": ["The values leave out spin–orbit coupling.", "The remaining notes are on the crystal's structure and ground state.", "The ground state's two gaps alone don't show whether spin–orbit coupling has inverted the bands.", "r²SCAN's large moments can open a gap in a chalcogenide or pnictide of Fe, Co or Ni that is really a metal, as FeSe is, though a real gap may also be over twice as wide.", "r²SCAN can choose the wrong magnetic order, or give one to a crystal that really has none."], "structure": {"cell": {"a": 12.672, "b": 3.971, "c": 11.954, "beta": 104.19}, "sites": [["Bi", "4i", 0.1202, 0, 0.422], ["Bi", "4i", 0.3199, 0, 0.1579], ["Co", "2a", 0, 0, 0], ["S", "2d", 0, 0.5, 0.5], ["S", "4i", 0.0291, 0, 0.8125], ["S", "4i", 0.2517, 0, 0.6389], ["S", "4i", 0.3561, 0, 0.9522]], "relaxed_in": "r²SCAN", "starting_structure": "a guess, made by putting other elements into another crystal's structure, and relaxing or resizing it with learned potentials"}, "values": {"is_altermagnet": false, "largest_spin_moment_within_a_sphere_μB": 2.46}, "ground_state": {"method": "r²SCAN", "program": "dft", "energy_above_hull_meV_per_atom": 47, "magnetic_order": "antiferromagnetic"}, "notes_on_the_results": {"notes": ["In the calculated order, spins are parallel out to 3.97 Å, and opposed in all of the Co–Co pairs at 6.64 Å and in none at 7.94 Å. The real crystal's pattern can be another.", "It isn't an altermagnet, since a translation takes one spin's atoms to the other's, which makes the two spins' bands the same at every k-point. None of the orders that were searched is one."]}}